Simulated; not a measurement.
{"property": "nucleation of a metal on a surface: a small cluster, flat against heaped", "metal": "Al", "atoms": 6, "substrate": "bare InP(110)", "series": ["Al clusters on bare InP(110), by the number of atoms", "Clusters of 6 atoms on bare InP(110), by the metal", "Clusters of 6 Al atoms, by the substrate"], "slab": "The slab was cut from the bulk crystal, with 5 atomic layers and a bare, relaxed back. The lowest 2 are held. Its cell has 60 atoms.", "method": "Plane-wave PAW DFT, with a dipole correction, a 2×2 k-mesh shifted off Γ and 0.03 eV of Gaussian smearing, from which the energies are extrapolated to none. r²SCAN+rVV10 (cutoff 450 eV) chose the structures. PBEsol (420 eV) and rev-vdW-DF2 (420 eV) relaxed those again wherever they give a value, with no wider search. All are on r²SCAN+rVV10's lattice. HSE06+D3(BJ) (420 eV) gives single points on r²SCAN+rVV10's structures. In the DFT code each final energy had a search for lower electronic states with collinear spins, which doesn't try every magnetic order. There is no spin–orbit, zero-point or thermal term, and no vibrations were calculated. The free atom is in each method's lowest state, which needn't be the real atom's.", "search": "The learned potentials PET-MAD-S v1.6.0 and PET-OMat-S v1.0.0 (with D3) and a third one relaxed 510 random, grown and altered starts, and any that split or came within 4.3 Å of its periodic image was dropped. r²SCAN+rVV10 at 450 eV on a 1×1 k-mesh shifted off Γ began to relax 25 of their low structures, and went on with 8, of which 5 had the full settings. A potential also chose some of the relaxations' steps, but every structure here ends on DFT's own forces (at most 0.06 eV/Å, or 0.08 in the other relaxed methods).", "definitions": "A cluster is heaped if an atom sits on top of others, or stands over 1.2 Å above one and clearly further from the slab, so an upright one counts. Any other is called flat, and can be tilted, puckered or even three-dimensional. Either may be a saddle. One under which a bond of the slab has parted counts apart, as reacted. Reactions, alloying and defects weren't searched for. But for their difference, the energies are of the lower of flat and heaped, and a positive binding is a gain.", "known_errors": "This method missed our own marks against measurements. In r²SCAN+rVV10, dimers' binding on metals had a median error of 47% (0.09 eV; always guessing the measured median gives 34%), too strong in 6 of 14, with the right sign in 10 of 11 changes over 0.1 eV. Lone atoms' binding, nearly all on metals, had a median error of 26% (0.53 eV; always guessing the measured median gives 15%), too strong in 21 of 26, with the right sign in 48 of 62 changes over 0.1 eV. Whether the flat cluster of six is the lower gave the observed wetting in 50 of 59 pairs, and wrongly said 'wets' in 9 and 'does not wet' in 0, while guessing that metals alone are wetted gets 50. No nitride, silica or passivated face was among these. A search of twice the effort from another seed, on 25 random pairs of this sort, ended over 0.1 eV lower for 8 of 129 structures and as much higher for 1 (by at most 1.2 eV, or 11% of that one's binding against free atoms). It found 6 forms that the first hadn't, and missed 3. With a denser mesh (and a metal one layer thicker) or a wider sheet, the binding per atom of 12 clusters of four against free atoms moved by at most 0.09 eV (2%). Heaped less flat moved by at most 0.11 eV (10% of its mean size), but for one case whose new search missed the lowest heap, by 2.0 eV.", "doubts": ["Some of these results are doubtful; see the notes after them."], "note": "Its flat form's atoms differ in height by 1.5 Å, so that form isn't a level layer.", "energies_eV": {"heaped less flat, for the whole cluster (positive if flat is lower)": {"r²SCAN+rVV10": 0.36, "PBEsol": 0.19, "rev-vdW-DF2": 0.18, "HSE06+D3(BJ)": 0.25}, "binding per atom, against lone adatoms": {"r²SCAN+rVV10": 0.56, "PBEsol": 0.51, "rev-vdW-DF2": 0.44, "HSE06+D3(BJ)": 0.63}, "binding of the last atom, against a lone adatom": {"r²SCAN+rVV10": 0.79, "PBEsol": 0.85, "rev-vdW-DF2": 0.57}, "energy per atom over the bulk metal": {"r²SCAN+rVV10": 0.6, "PBEsol": 0.61, "rev-vdW-DF2": 0.46}, "binding per atom, against free atoms": {"r²SCAN+rVV10": 3.14, "PBEsol": 3.2, "rev-vdW-DF2": 2.88, "HSE06+D3(BJ)": 3.16}, "binding against two clusters, of 4 and 2 atoms": {"r²SCAN+rVV10": 1.2, "PBEsol": 1.08, "rev-vdW-DF2": 0.88, "HSE06+D3(BJ)": 1.31}, "binding against two clusters, of 3 and 3 atoms": {"r²SCAN+rVV10": 1.58, "PBEsol": 1.25, "rev-vdW-DF2": 0.77}}, "agreement_on_the_sign": {"heaped less flat, for the whole cluster (positive if flat is lower)": "all 4 methods agree", "binding per atom, against lone adatoms": "all 4 methods agree"}, "reacted_over_the_lowest_intact_in_r²SCAN+rVV10_eV": -0.28, "structures_in_r²SCAN+rVV10": {"surface_cell_ang": [[12.49, 0.0], [0.0, 11.77]], "flat": {"shape": "three-dimensional", "raised_atoms": 0, "distances_between_neighbours_ang": [2.54, 2.56, 2.56, 2.65, 2.71, 2.79, 2.87, 2.9], "each_atom's_nearest_in_the_slab_ang": ["P 2.45", "In 2.72, P 2.97", "In 2.93", "P 2.37", "P 2.37", "P 2.41"], "heights_over_the_clean_slab's_highest_atom_but_H_ang": [2.09, 1.77, 2.47, 1.0, 1.12, 0.93], "largest_move_of_a_slab_atom_but_H_ang": 0.94, "atoms'_Hirshfeld_moments_muB": [0.0, 0.0, 0.0, 0.0, 0.0, 0.0], "moment_of_the_cell_muB": 0.0, "highest_filled_and_lowest_empty_level_on_the_mesh_from_the_vacuum_eV": [-4.57, -3.47], "binding_within_the_cluster_lifted_off_and_frozen_eV": 10.44, "binding_of_that_frozen_cluster_to_the_slab_eV": 8.39, "distance_to_its_periodic_image_ang": 6.1, "atoms_from_its_middle_ang": ["Al 0.94 1.88 0.52", "Al 2.14 -0.36 0.20", "Al -0.55 -0.59 0.91", "Al -0.81 3.41 -0.56", "Al 0.54 -2.45 -0.44", "Al -2.26 -1.89 -0.63"], "nearest_slab_atoms_ang": ["P 1.47 -4.20 -1.73", "P -2.26 1.96 -1.74", "P -2.48 -4.03 -1.71", "P 1.83 1.85 -1.76", "In 4.02 0.26 -1.66", "In -0.57 5.92 -1.67", "In -0.27 0.29 -1.87", "In -4.24 0.07 -1.55"]}, "heaped": {"shape": "three-dimensional", "raised_atoms": 1, "distances_between_neighbours_ang": [2.6, 2.62, 2.67, 2.69, 2.72, 2.79, 2.82, 3.23, 3.36], "each_atom's_nearest_in_the_slab_ang": ["P 2.58, In 2.65, In 2.71", "P 2.34, P 2.53", "In 3.08", "P 2.44", "P 2.35, P 2.43, P 2.70", "P 2.56"], "heights_over_the_clean_slab's_highest_atom_but_H_ang": [1.56, 0.43, 2.62, 1.2, 0.03, 2.25], "largest_move_of_a_slab_atom_but_H_ang": 1.26, "bader_charge_e": 4.52, "atoms'_Hirshfeld_moments_muB": [0.0, 0.0, 0.0, 0.0, 0.0, 0.0], "moment_of_the_cell_muB": 0.0, "highest_filled_and_lowest_empty_level_on_the_mesh_from_the_vacuum_eV": [-5.05, -4.01], "binding_within_the_cluster_lifted_off_and_frozen_eV": 10.38, "binding_of_that_frozen_cluster_to_the_slab_eV": 8.09, "distance_to_its_periodic_image_ang": 6.8, "atoms_from_its_middle_ang": ["Al -0.49 -3.02 0.21", "Al 1.84 -0.04 -0.92", "Al 1.63 1.55 1.27", "Al -0.59 1.95 -0.15", "Al -2.40 0.13 -1.32", "Al 0.02 -0.56 0.90"], "nearest_slab_atoms_ang": ["P 3.52 -1.57 -1.48", "P -4.23 -1.35 -1.34", "P -0.35 -1.15 -1.56", "P -0.41 4.08 -1.31", "In -2.50 -3.24 -1.51", "P -2.53 1.15 -3.81", "In 1.64 -3.35 -1.44", "In -2.66 2.89 -1.88", "In 1.86 2.74 -1.56", "P 1.78 1.26 -3.73", "In -4.61 -0.41 -3.68", "In -0.31 -0.13 -3.97"]}, "reacted": {"shape": "three-dimensional", "distances_between_neighbours_ang": [2.55, 2.55, 2.57, 2.62, 2.71], "each_atom's_nearest_in_the_slab_ang": ["P 2.48, P 2.71, In 2.82", "In 2.81", "P 2.41, In 2.77", "P 2.64, In 2.78", "P 2.34, P 2.43", "P 2.39"], "heights_over_the_clean_slab's_highest_atom_but_H_ang": [1.64, 2.29, 1.09, 1.36, 0.48, 1.22], "slab_bonds_parted": {"In–P": 1}, "largest_move_of_a_slab_atom_but_H_ang": 1.47, "atoms'_Hirshfeld_moments_muB": [0.0, 0.0, 0.0, 0.0, 0.0, 0.0], "moment_of_the_cell_muB": 0.0, "highest_filled_and_lowest_empty_level_on_the_mesh_from_the_vacuum_eV": [-4.7, -3.72], "distance_to_its_periodic_image_ang": 6.2, "atoms_from_its_middle_ang": ["Al -1.03 1.12 0.29", "Al -0.79 -1.49 0.95", "Al 1.24 -2.46 -0.26", "Al 0.45 3.20 0.01", "Al 2.80 2.45 -0.87", "Al -2.68 -2.83 -0.13"], "nearest_slab_atoms_ang": ["P 4.79 1.25 -1.16", "P -2.85 -4.81 -1.45", "P 1.17 -4.53 -1.49", "P 0.87 1.19 -1.64", "P -2.83 1.08 -1.41", "In -4.41 -0.96 -1.18", "In 3.03 -0.68 -1.39", "In -0.69 5.36 -1.33", "In -1.00 -0.80 -1.77", "P 3.15 4.04 -3.56"]}}, "states_in_HSE06+D3(BJ)": {"flat": {"moment_of_the_cell_muB": 0.0, "highest_filled_and_lowest_empty_level_on_the_mesh_from_the_vacuum_eV": [-4.66, -3.29]}, "heaped": {"moment_of_the_cell_muB": 0.0, "highest_filled_and_lowest_empty_level_on_the_mesh_from_the_vacuum_eV": [-5.16, -3.8]}, "clean slab": {"band_edges_from_the_vacuum_on_a_2x2_mesh_through_Gamma_eV": [-5.6, -3.9]}, "D3's_part_of_heaped_less_flat_which_can_jump_with_coordination_eV": -0.07}, "lone_adatom": {"binding_against_the_free_atom_eV": {"r²SCAN+rVV10": 2.58, "PBEsol": 2.69, "rev-vdW-DF2": 2.45, "HSE06+D3(BJ)": 2.53}, "in_r²SCAN+rVV10": {"each_atom's_nearest_in_the_slab_ang": ["P 2.44, P 2.52, In 2.73"], "heights_over_the_clean_slab's_highest_atom_but_H_ang": [0.36], "largest_move_of_a_slab_atom_but_H_ang": 0.63, "bader_charge_e": 1.26, "atoms'_Hirshfeld_moments_muB": [0.0], "moment_of_the_cell_muB": 1.0, "highest_filled_and_lowest_empty_level_on_the_mesh_from_the_vacuum_eV": [-4.67, -3.94]}}, "free_atom's_unpaired_electrons": {"r²SCAN+rVV10": 1.0, "PBEsol": 1.0, "rev-vdW-DF2": 1.0, "HSE06+D3(BJ)": 1.0}, "bulk_metal_cohesive_energy_eV": {"r²SCAN+rVV10": 3.74, "PBEsol": 3.81, "rev-vdW-DF2": 3.35}, "clean_slab_in_r²SCAN+rVV10": {"band_edges_from_the_vacuum_on_a_2x2_mesh_through_Gamma_eV": [-5.41, -4.07]}, "other_runs": "Those of the lone adatom, the clean slab and the other references are in this pair's record of two atoms, and each smaller cluster's in its own.", "notes_on_the_results": {"doubts": ["Under the lone adatom, a slab atom over 4.5 Å away moved by 0.6 Å, so its energy may include a change of the surface itself.", "Under the flat cluster of 5, a slab atom over 4.5 Å away moved by 0.4 Å, so its energy may include a change of the surface itself.", "Under the heaped cluster of 5, a slab atom over 4.5 Å away moved by 1.2 Å, so its energy may include a change of the surface itself.", "Under the flat cluster, a slab atom over 4.5 Å away moved by 0.4 Å, so its energy may include a change of the surface itself.", "Under the heaped cluster, a slab atom over 4.5 Å away moved by 1.3 Å, so its energy may include a change of the surface itself.", "The lone adatom is only metastable. A separate search found one that stretches or opens a bond of the surface, and is more strongly bound by 0.93 eV in r²SCAN+rVV10 (26% of its binding).", "With 4, 5 and 6 Al a reacted structure lies lower in r²SCAN+rVV10, so the intact ones that the energies use are only metastable.", "The program questioned the state or energy of the heaped cluster in HSE06+D3(BJ) (dispersion_reference_change)."]}, "run_times": ["relaxations with a learned potential, and not DFT, 5 runs (66 atoms): 1 to 8 s each on one shared H100.", "search for a cluster's structures on the learned potential PET-MAD-S v1.6.0 (66 atoms): 260 s on 8 vCPUs (Intel Xeon).", "search for a cluster's structures on the learned potential PET-OMat-S v1.0.0 (66 atoms): 437 s on 8 vCPUs (AMD EPYC).", "r²SCAN+rVV10 points of a first look at a cluster, in the DFT code, 11 runs (66 atoms): 102 to 420 s each on 8 vCPUs (AMD EPYC, AMD EPYC 9755, Intel Xeon).", "r²SCAN+rVV10 points of a first look at a cluster (first steps chosen on PET-MAD-S v1.6.0, corrected to them), in the DFT code, 9 runs (66 atoms): 81 to 317 s each on 8 vCPUs (AMD EPYC, AMD EPYC 9755, Intel Xeon).", "r²SCAN+rVV10 points of a first look at a cluster (first steps chosen on PET-OMat-S v1.0.0, corrected to them), in the DFT code, 5 runs (66 atoms): 105 to 232 s each on 8 vCPUs (AMD EPYC, AMD EPYC 9755).", "r²SCAN+rVV10 points that relax a cluster, in the DFT code, 5 runs (66 atoms): 26 to 69 s each on 8 vCPUs (AMD EPYC, AMD EPYC 9755, Intel Xeon).", "r²SCAN+rVV10 points that relax a cluster (first steps chosen on PET-MAD-S v1.6.0, corrected to them), in the DFT code, 3 runs (66 atoms): 51 to 70 s each on 8 vCPUs (AMD EPYC 9755, Intel Xeon).", "r²SCAN+rVV10 points that relax a cluster, with the search for lower states, in the DFT code, 4 runs (66 atoms): 168 to 210 s each on 16 vCPUs (AMD EPYC, Intel Xeon).", "r²SCAN+rVV10 points that relax a cluster, with the search for lower states (first steps chosen on PET-MAD-S v1.6.0, corrected to them), in the DFT code (66 atoms): 284 s on 16 vCPUs (Intel Xeon).", "PBEsol points that relax a cluster, with the search for lower states, in the DFT code (66 atoms): 159 s on 16 vCPUs (Intel Xeon).", "rev-vdW-DF2 points that relax a cluster, with the search for lower states, in the DFT code (66 atoms): 227 s on 16 vCPUs (Intel Xeon).", "HSE06+D3(BJ) single point of a cluster on its slab, with the search for lower states, in the DFT code, 2 runs (66 atoms): 825 to 1,246 s each on 32 vCPUs (AMD EPYC 9755, Intel Xeon).", "r²SCAN+rVV10 single points of a cluster lifted off its slab, with the search for lower states, in the DFT code, 2 runs (6 atoms): 158 to 291 s each on 8 vCPUs (AMD EPYC 9755, Intel Xeon).", "PBEsol points that relax a cluster, with the search for lower states (first steps chosen on PET-MAD-S v1.6.0, corrected to them), in the DFT code (66 atoms): 124 s on 16 vCPUs (AMD EPYC).", "rev-vdW-DF2 points that relax a cluster, with the search for lower states (first steps chosen on PET-MAD-S v1.6.0, corrected to them), in the DFT code (66 atoms): 172 s on 16 vCPUs (Intel Xeon)."]}